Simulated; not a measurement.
{"material": "Pnma MoO₃(100) on F-43m YPtSb(110)", "family": "junctions of semiconductors and insulators", "design": {"substrate": "YPtSb", "film": "MoO3", "fit": 1}, "method": "One abrupt interface between two stoichiometric slabs in vacuum, at 0 K, with the film strained to the substrate. Indices are on the axes of each space group's standard setting. Each crystal was relaxed beforehand in r²SCAN+rVV10 in VASP. The learned potential PET-MAD ranked its faces and endings, and with D3 chose the arrangement, and but for magnetic metals and some other magnets set the film's thinning and inner displacements and each slab's far face, which DFT holds as they are. r²SCAN+rVV10 in our DFT code (PAW, 480 eV, dipole correction) relaxed up to 6 Å on each side of the interface, and the same atoms of each slab alone, for up to three pairs of endings. The values are those of the pair with the highest work of separation less the cost of its two cuts, which is the potential's less what the bare slabs gain in DFT. Band edges are those of the unstrained bulk crystals in HSE06, plus any spin–orbit shift from r²SCAN in VASP, lined up by the atoms' potentials in each slab's middle, and followed to the interface along any field there.", "check_against_measurements": {"summary": "The valence offsets were compared with published measurements on 103 pairs, whatever face was measured, and the conduction offsets on 40, many of them derived from measured gaps. They were 0.91 and 0.93 eV off (root mean square). Half of the valence offsets were within 0.38 eV, but 19 missed by over 1 eV, and the worst by 3.9 eV. Sorted afterwards, those with a face that is said to be made neutral by a partly filled plane, or with a warning of a field, did no better than predicting no change, and those with a gap of over 6 eV were about 1.2 eV off. The work and the dipole are unchecked. About a fifth of the library was added after this comparison: most of its magnets, ordered alloys and semimetals, every crystal of over 24 atoms, and those with Pr, Nd or a noble gas.", "properties": {"valence offset": {"bar": "missed, with a mean error in a change of 0.92 eV, against a bar of 0.35 and 1.76 for predicting no change", "least_change_taken_as_resolved": "0.95 eV"}, "conduction offset": {"bar": "missed, with a mean error in a change of 0.70 eV, against a bar of 0.35 and 1.42 for predicting no change", "least_change_taken_as_resolved": "0.95 eV"}}}, "known_limit": "Our DFT code often warns that a k-mesh, which is shifted off Γ, lacks the crystal's symmetry. For 107 bulk crystals with that warning, the HSE06 gaps were within 0.1 eV of VASP's. Its effect on the slabs is untested.", "warnings": ["Nothing tests how far the two crystals would react in time, or whether this interface could be grown. Other faces, endings or oxygen contents can give very different values."], "caution": "Some of these results are doubtful; see the notes after them.", "substrate": {"formula": "YPtSb", "space_group": "F-43m", "lattice_lengths_A": [6.566, 6.566, 6.566], "face": "(110)", "cells_in_the_ending": 1, "outer_planes_before_relaxing": "YPtSb, YPtSb at 2.3 Å", "on_the_relaxed_bare_face": "each element's outermost atom lies at a depth of 0.0 Å for Sb, 0.1 Å for Y and 0.3 Å for Pt", "hse06_gap_eV": 0.64, "r2scan_rvv10_gap_without_spin_orbit_coupling_eV": 0.53, "spin_orbit_coupling_included": true, "bare_ionisation_energy_eV": 3.62, "bare_electron_affinity_eV": 2.98}, "film": {"formula": "MoO3", "space_group": "Pnma", "lattice_lengths_A": [13.616, 3.687, 3.901], "face": "(100)", "cells_in_the_ending": 1, "outer_planes_before_relaxing": "O, MoO at 1.8 Å, O at 2.2 Å", "on_the_relaxed_bare_face": "each element's outermost atom lies at a depth of 0.0 Å for O and 1.7 Å for Mo", "note": "The lattice lengths are the unstrained crystal's, and the bare levels the strained film's.", "hse06_gap_eV": 3.2, "r2scan_rvv10_gap_without_spin_orbit_coupling_eV": 2.25, "spin_orbit_coupling_included": true, "bare_ionisation_energy_eV": 9.57, "bare_electron_affinity_eV": 6.37}, "fit": "6 cells of MoO₃(100) on 3 of YPtSb(110), with [001] along [1-1-2], in 91.4 Å² and 234 atoms; the film is strained by +3.0% and +2.8% in the plane and −2.8% along its normal", "values": {"valence_offset_eV": -3.33, "conduction_offset_eV": -0.77, "work_of_separation_J_per_m2": 1.29, "shortest_distance_across_A": 2.03, "interface_dipole_eV": 2.62, "alignment": "a broken gap (type III), with the lower conduction edge in MoO₃ and the higher valence edge in YPtSb"}, "standard_errors": {"valence_offset_eV": 0.2, "conduction_offset_eV": 0.2, "interface_dipole_eV": 0.2}, "definitions": {"valence_offset_eV": "The film's valence edge less the substrate's.", "conduction_offset_eV": "The film's conduction edge less the substrate's.", "work_of_separation_J_per_m2": "The energy to part the interface into two relaxed slabs, with the film still strained.", "shortest_distance_across_A": "The shortest distance between an atom of the substrate and one of the film.", "interface_dipole_eV": "How far joining raises the film's levels against the substrate's, from where a common vacuum level puts them.", "standard_errors": "Rough allowances for tied endings, a field in a slab, charge in r²SCAN's bands or a semimetal's gap on the k-mesh. They aren't statistical, and leave out the method's own error."}, "search": ["the learned potential PET-MAD, with D3's dispersion, relaxed 32 placings, and has a work of separation of 1.50 J/m² for this one", "YPtSb ends, before relaxing and in one cell of its face, in YPtSb, YPtSb at 2.3 Å", "MoO₃ ends, before relaxing and in one cell of its face, in O, MoO at 1.8 Å, O at 2.2 Å"], "other_endings": [], "bonding": "shortest distance across 2.03 Å (O–Sb, the film's atom first); contacts within 1.17 times their covalent radii and 0.7 Å of both atoms' shortest: O–Sb 2.2 per nm² at 2.03–2.13 Å, O–Y 7.7 per nm² at 2.16–2.40 Å", "structure": {"cell_A": [[4.643, 6.566, 0.0], [-9.285, 6.566, 0.0], [0.0, 0.0, 56.0]], "symbols": "Y Pt Sb Y Pt Sb Y Pt Sb Y Pt Sb Y Pt Sb Y Pt Sb Y Pt Sb Y Pt Sb Y Pt Sb Y Pt Sb Y Pt Sb Y Pt Sb Y Pt Sb Y Pt Sb Y Pt Sb Y Pt Sb Y Pt Sb Y Pt Sb Y Pt Sb Y Pt Sb Y Pt Sb Y Pt Sb Y Pt Sb Y Pt Sb Y Pt Sb Y Pt Sb Y Pt Sb Y Pt Sb Y Pt Sb Y Pt Sb O Mo O O O O Mo O O Mo O O O O Mo O O Mo O O O O Mo O O Mo O O O O Mo O O Mo O O O O Mo O O Mo O O O O Mo O O Mo O O O O Mo O O Mo O O O O Mo O O Mo O O O O Mo O O Mo O O O O Mo O O Mo O O O O Mo O O Mo O O O O Mo O O Mo O O O O Mo O O Mo O O O O Mo O O Mo O O O O Mo O O Mo O O O O Mo O O Mo O O O O Mo O O Mo O O O O Mo O", "substrate_atoms": 90, "positions_from_the_learned_potential_A": [[-2.32, 9.84, 7.1], [-4.64, 11.52, 7.3], [-2.32, 6.56, 7.0], [-4.64, 6.59, 9.43], [-2.32, 8.24, 9.41], [-4.64, 9.83, 9.43], [-2.32, 9.85, 11.75], [-4.64, 11.49, 11.75], [-2.32, 6.57, 11.75], [-4.64, 13.13, 14.07], [-2.32, 8.21, 14.07], [-4.64, 9.85, 14.07], [-2.32, 9.85, 16.39], [-4.64, 11.49, 16.39], [-2.32, 6.57, 16.39], [-4.64, 6.57, 18.71], [-2.32, 8.21, 18.71], [-4.64, 9.85, 18.71], [-2.32, 9.85, 21.03], [-4.64, 11.49, 21.03], [-6.96, 6.57, 21.03], [-4.64, 6.57, 23.35], [-2.32, 8.21, 23.35], [-4.64, 9.85, 23.35], [-2.36, 10.0, 25.59], [-4.62, 11.69, 26.08], [-2.33, 6.63, 25.72], [-4.85, 6.48, 28.36], [-2.37, 8.34, 27.74], [-4.63, 9.69, 27.89], [-6.96, 9.84, 7.1], [0.0, 4.96, 7.3], [-6.96, 6.56, 7.0], [0.0, 0.02, 9.43], [-6.97, 8.24, 9.41], [-0.0, 3.27, 9.43], [2.32, 3.28, 11.75], [0.0, 4.92, 11.75], [-6.96, 6.57, 11.75], [-0.0, 6.57, 14.07], [-6.96, 8.21, 14.07], [0.0, 3.28, 14.07], [-6.96, 9.85, 16.39], [-0.0, 4.92, 16.39], [-6.96, 6.57, 16.39], [0.0, 0.0, 18.71], [-6.96, 8.21, 18.71], [0.0, 3.28, 18.71], [-6.96, 9.85, 21.03], [-0.0, 4.92, 21.03], [2.32, 6.57, 21.03], [0.0, 0.0, 23.35], [-6.96, 8.21, 23.35], [-0.0, 3.28, 23.35], [2.35, 3.47, 25.54], [0.01, 5.08, 25.72], [-6.96, 6.65, 25.72], [-8.95, 6.45, 28.76], [-6.95, 8.49, 27.67], [-0.01, 3.26, 27.77], [-2.32, 3.27, 7.1], [-4.64, 4.96, 7.3], [2.32, 6.56, 7.0], [0.0, 6.59, 9.43], [-2.32, 1.68, 9.41], [-0.0, 9.83, 9.43], [-2.32, 3.28, 11.75], [-4.64, 4.92, 11.75], [2.32, 6.57, 11.75], [-4.64, 6.57, 14.07], [2.32, 8.21, 14.07], [-0.0, 9.85, 14.07], [-2.32, 3.28, 16.39], [-4.64, 4.92, 16.39], [2.32, 6.57, 16.39], [-0.0, 6.57, 18.71], [-2.32, 1.64, 18.71], [-0.0, 9.85, 18.71], [-2.32, 3.28, 21.03], [-4.64, 4.92, 21.03], [-2.32, 6.57, 21.03], [-0.0, 6.57, 23.35], [2.32, 8.21, 23.35], [-4.64, 3.28, 23.35], [-2.32, 3.44, 25.55], [-4.67, 5.05, 25.86], [2.34, 6.64, 25.72], [0.1, 6.45, 28.31], [-2.31, 1.83, 27.68], [0.01, 9.63, 27.75], [-2.28, 3.24, 49.0], [-2.42, 3.04, 47.35], [1.23, 8.2, 47.19], [-0.69, 2.2, 46.86], [0.13, 6.64, 45.08], [2.85, 7.2, 44.78], [1.86, 5.8, 44.6], [1.73, 5.62, 42.94], [1.34, 8.35, 42.38], [1.47, 8.54, 40.72], [0.13, 6.67, 40.55], [2.83, 7.19, 40.24], [1.25, 8.22, 38.47], [-0.69, 2.17, 38.16], [2.61, 6.87, 37.98], [2.73, 7.06, 36.32], [-2.3, 3.23, 35.76], [-2.43, 3.05, 34.13], [1.24, 8.18, 33.92], [-0.69, 2.25, 33.52], [0.13, 6.59, 31.88], [2.82, 7.17, 31.78], [1.82, 5.8, 31.47], [1.72, 5.87, 29.68], [0.04, 6.52, 49.0], [-0.1, 6.33, 47.35], [-1.09, 4.91, 47.19], [1.64, 5.49, 46.86], [-2.19, 3.36, 45.08], [0.53, 3.92, 44.78], [-0.46, 2.52, 44.6], [-0.59, 2.33, 42.94], [-0.98, 5.07, 42.38], [-0.85, 5.25, 40.72], [-2.19, 3.39, 40.55], [0.51, 3.9, 40.24], [-1.07, 4.94, 38.47], [1.63, 5.45, 38.16], [0.29, 3.59, 37.98], [0.41, 3.78, 36.32], [0.03, 6.51, 35.76], [-0.12, 6.33, 34.11], [-1.16, 4.93, 33.91], [1.56, 5.42, 33.61], [-2.22, 3.37, 31.5], [0.47, 3.84, 31.25], [-0.51, 2.43, 31.47], [-0.53, 1.58, 29.87], [-8.47, 7.62, 49.0], [-8.61, 7.42, 47.35], [-4.96, 12.57, 47.19], [-6.88, 6.58, 46.86], [-6.06, 11.02, 45.08], [-3.34, 11.58, 44.78], [-4.33, 10.18, 44.6], [-4.46, 9.99, 42.94], [-4.85, 12.73, 42.38], [-4.72, 12.91, 40.72], [-6.06, 11.05, 40.55], [-3.36, 11.56, 40.24], [-4.94, 12.6, 38.47], [-6.88, 6.55, 38.16], [-3.58, 11.25, 37.98], [-3.46, 11.44, 36.32], [-8.49, 7.61, 35.76], [-8.59, 7.43, 34.11], [-4.96, 12.58, 33.91], [-6.82, 6.64, 33.58], [3.12, 4.43, 31.85], [-3.32, 11.68, 31.72], [-4.32, 10.32, 31.49], [-4.6, 10.89, 29.61], [-6.15, 10.9, 49.0], [-6.29, 10.7, 47.35], [-7.28, 9.29, 47.19], [-4.55, 9.86, 46.86], [-8.38, 7.74, 45.08], [-5.66, 8.3, 44.78], [-6.65, 6.9, 44.6], [-6.78, 6.71, 42.94], [-7.17, 9.45, 42.38], [-7.04, 9.63, 40.72], [-8.38, 7.77, 40.55], [-5.68, 8.28, 40.24], [-7.26, 9.32, 38.47], [-4.56, 9.83, 38.16], [-5.9, 7.97, 37.98], [-5.78, 8.16, 36.32], [-6.16, 10.89, 35.76], [-6.32, 10.7, 34.12], [-7.29, 9.26, 33.94], [-4.56, 9.83, 33.49], [-8.28, 7.75, 31.89], [-5.57, 8.33, 31.26], [-6.59, 6.94, 31.52], [-6.84, 6.53, 29.65], [-5.37, 5.43, 49.0], [-5.52, 5.23, 47.35], [-1.86, 10.38, 47.19], [-3.78, 4.39, 46.86], [-2.96, 8.83, 45.08], [-0.24, 9.39, 44.78], [-1.24, 7.99, 44.6], [-1.37, 7.81, 42.94], [-1.76, 10.54, 42.38], [-1.63, 10.72, 40.72], [-2.97, 8.86, 40.55], [-0.27, 9.38, 40.24], [-1.84, 10.41, 38.47], [-3.78, 4.36, 38.16], [-0.49, 9.06, 37.98], [-0.36, 9.25, 36.32], [-5.39, 5.42, 35.76], [-5.51, 5.22, 34.11], [-1.9, 10.39, 33.9], [-3.81, 4.32, 33.52], [-2.96, 8.95, 31.43], [-0.26, 9.36, 31.3], [-1.32, 7.99, 31.43], [-1.34, 7.32, 29.72], [-3.05, 8.71, 49.0], [-3.19, 8.52, 47.35], [-4.18, 7.1, 47.19], [-1.46, 7.68, 46.86], [-5.28, 5.55, 45.08], [-2.56, 6.11, 44.78], [-3.56, 4.71, 44.6], [-3.69, 4.52, 42.94], [-4.08, 7.26, 42.38], [-3.95, 7.44, 40.72], [-5.29, 5.58, 40.55], [-2.59, 6.09, 40.24], [-4.17, 7.13, 38.47], [-1.46, 7.64, 38.16], [-2.81, 5.78, 37.98], [-2.68, 5.97, 36.32], [-3.07, 8.7, 35.76], [-3.19, 8.55, 34.12], [-4.16, 7.11, 33.9], [-1.48, 7.75, 33.49], [-5.32, 5.54, 31.89], [-2.59, 6.11, 31.67], [-3.56, 4.71, 31.42], [-3.96, 4.96, 29.67]], "relaxed_positions_A": [[-2.32, 9.84, 7.1], [-4.64, 11.52, 7.3], [-2.32, 6.56, 7.0], [-4.64, 6.59, 9.43], [-2.32, 8.24, 9.41], [-4.64, 9.83, 9.43], [-2.32, 9.85, 11.75], [-4.64, 11.49, 11.75], [-2.32, 6.57, 11.75], [-4.64, 13.13, 14.07], [-2.32, 8.21, 14.07], [-4.64, 9.85, 14.07], [-2.32, 9.85, 16.39], [-4.64, 11.49, 16.39], [-2.32, 6.57, 16.39], [-4.64, 6.57, 18.71], [-2.32, 8.21, 18.71], [-4.64, 9.85, 18.71], [-2.32, 9.85, 21.03], [-4.64, 11.49, 21.03], [-6.96, 6.57, 21.03], [-4.64, 6.57, 23.35], [-2.32, 8.21, 23.35], [-4.64, 9.85, 23.35], [-2.32, 9.91, 25.64], [-4.63, 11.53, 25.79], [-2.34, 6.59, 25.71], [-4.84, 6.37, 28.36], [-2.37, 8.27, 27.78], [-4.66, 9.54, 27.79], [-6.96, 9.84, 7.1], [0.0, 4.96, 7.3], [-6.96, 6.56, 7.0], [0.0, 0.02, 9.43], [-6.97, 8.24, 9.41], [-0.0, 3.27, 9.43], [2.32, 3.28, 11.75], [0.0, 4.92, 11.75], [-6.96, 6.57, 11.75], [0.0, 6.57, 14.07], [-6.96, 8.21, 14.07], [0.0, 3.28, 14.07], [-6.96, 9.85, 16.39], [0.0, 4.92, 16.39], [-6.96, 6.57, 16.39], [0.0, 0.0, 18.71], [-6.96, 8.21, 18.71], [0.0, 3.28, 18.71], [-6.96, 9.85, 21.03], [0.0, 4.92, 21.03], [2.32, 6.57, 21.03], [0.0, 0.0, 23.35], [-6.96, 8.21, 23.35], [0.0, 3.28, 23.35], [2.32, 3.4, 25.58], [-0.01, 4.97, 25.68], [-6.99, 6.57, 25.68], [-9.11, 6.24, 28.61], [-7.03, 8.34, 27.68], [-0.0, 3.09, 27.73], [-2.32, 3.27, 7.1], [-4.64, 4.96, 7.3], [2.32, 6.56, 7.0], [0.0, 6.59, 9.43], [-2.32, 1.68, 9.41], [-0.0, 9.83, 9.43], [-2.32, 3.28, 11.75], [-4.64, 4.92, 11.75], [2.32, 6.57, 11.75], [-4.64, 6.57, 14.07], [2.32, 8.21, 14.07], [0.0, 9.85, 14.07], [-2.32, 3.28, 16.39], [-4.64, 4.92, 16.39], [2.32, 6.57, 16.39], [0.0, 6.57, 18.71], [-2.32, 1.64, 18.71], [0.0, 9.85, 18.71], [-2.32, 3.28, 21.03], [-4.64, 4.92, 21.03], [-2.32, 6.57, 21.03], [0.0, 6.57, 23.35], [2.32, 8.21, 23.35], [-4.64, 3.28, 23.35], [-2.34, 3.39, 25.59], [-4.69, 4.99, 25.83], [2.38, 6.61, 25.72], [0.07, 6.44, 28.17], [-2.35, 1.81, 27.75], [-0.0, 9.67, 27.9], [-2.48, 2.92, 48.87], [-2.62, 2.72, 47.22], [1.03, 7.87, 47.06], [-0.89, 1.88, 46.73], [-0.07, 6.32, 44.96], [2.65, 6.88, 44.65], [1.66, 5.48, 44.47], [1.53, 5.3, 42.81], [1.14, 8.03, 42.25], [1.27, 8.21, 40.59], [-0.07, 6.35, 40.42], [2.63, 6.86, 40.11], [1.05, 7.9, 38.34], [-0.89, 1.85, 38.03], [2.41, 6.55, 37.86], [2.53, 6.74, 36.19], [-2.5, 2.91, 35.63], [-2.56, 2.82, 33.98], [1.05, 7.94, 33.75], [-0.86, 1.87, 33.43], [-0.07, 6.28, 31.79], [2.6, 6.83, 31.68], [1.6, 5.47, 31.35], [1.51, 5.56, 29.58], [-0.16, 6.2, 48.87], [-0.3, 6.0, 47.22], [-1.29, 4.59, 47.06], [1.43, 5.17, 46.73], [-2.39, 3.04, 44.96], [0.33, 3.6, 44.65], [-0.66, 2.2, 44.47], [-0.79, 2.01, 42.81], [-1.18, 4.75, 42.25], [-1.05, 4.93, 40.59], [-2.39, 3.07, 40.42], [0.31, 3.58, 40.11], [-1.27, 4.62, 38.34], [1.43, 5.13, 38.03], [0.08, 3.27, 37.86], [0.21, 3.46, 36.19], [-0.17, 6.19, 35.63], [-0.29, 6.04, 33.97], [-1.38, 4.59, 33.76], [1.34, 5.03, 33.5], [-2.4, 3.05, 31.3], [0.27, 3.53, 31.18], [-0.75, 2.13, 31.37], [-0.8, 1.23, 29.75], [-8.67, 7.29, 48.87], [-8.81, 7.1, 47.22], [-5.16, 12.25, 47.06], [-7.08, 6.26, 46.73], [-6.26, 10.7, 44.96], [-3.54, 11.26, 44.65], [-4.53, 9.86, 44.47], [-4.66, 9.67, 42.81], [-5.05, 12.41, 42.25], [-4.92, 12.59, 40.59], [-6.26, 10.73, 40.42], [-3.56, 11.24, 40.11], [-5.14, 12.28, 38.34], [-7.08, 6.22, 38.03], [-3.78, 10.93, 37.86], [-3.66, 11.12, 36.19], [-8.69, 7.29, 35.63], [-8.79, 7.09, 33.98], [-5.14, 12.22, 33.79], [-7.04, 6.28, 33.45], [2.93, 4.13, 31.72], [-3.48, 11.35, 31.5], [-4.52, 10.02, 31.33], [-4.8, 10.73, 29.43], [-6.35, 10.58, 48.87], [-6.49, 10.38, 47.22], [-7.48, 8.97, 47.06], [-4.76, 9.54, 46.73], [-8.58, 7.42, 44.96], [-5.86, 7.98, 44.65], [-6.85, 6.57, 44.47], [-6.98, 6.39, 42.81], [-7.37, 9.12, 42.25], [-7.24, 9.31, 40.59], [-8.58, 7.44, 40.42], [-5.88, 7.96, 40.11], [-7.46, 9.0, 38.34], [-4.76, 9.51, 38.03], [-6.11, 7.65, 37.86], [-5.98, 7.83, 36.19], [-6.36, 10.57, 35.63], [-6.5, 10.39, 33.98], [-7.42, 8.91, 33.81], [-4.75, 9.51, 33.34], [-8.46, 7.42, 31.78], [-5.77, 8.06, 31.1], [-6.79, 6.66, 31.33], [-6.98, 6.31, 29.46], [-5.57, 5.1, 48.87], [-5.72, 4.91, 47.22], [-2.06, 10.06, 47.06], [-3.98, 4.07, 46.73], [-3.16, 8.51, 44.96], [-0.44, 9.07, 44.65], [-1.44, 7.67, 44.47], [-1.57, 7.48, 42.81], [-1.96, 10.22, 42.25], [-1.83, 10.4, 40.59], [-3.17, 8.54, 40.42], [-0.47, 9.05, 40.11], [-2.05, 10.09, 38.34], [-3.99, 4.03, 38.03], [-0.69, 8.74, 37.86], [-0.56, 8.93, 36.19], [-5.59, 5.1, 35.63], [-5.75, 4.9, 33.98], [-2.14, 10.07, 33.77], [-4.07, 4.06, 33.39], [-3.14, 8.63, 31.26], [-0.46, 9.07, 31.25], [-1.52, 7.69, 31.32], [-1.47, 7.01, 29.59], [-3.25, 8.39, 48.87], [-3.4, 8.19, 47.22], [-4.38, 6.78, 47.06], [-1.66, 7.35, 46.73], [-5.48, 5.23, 44.96], [-2.76, 5.79, 44.65], [-3.76, 4.38, 44.47], [-3.89, 4.2, 42.81], [-4.28, 6.93, 42.25], [-4.15, 7.12, 40.59], [-5.49, 5.25, 40.42], [-2.79, 5.77, 40.11], [-4.37, 6.81, 38.34], [-1.66, 7.32, 38.03], [-3.01, 5.46, 37.86], [-2.88, 5.65, 36.19], [-3.27, 8.38, 35.63], [-3.4, 8.22, 33.98], [-4.41, 6.82, 33.79], [-1.75, 7.39, 33.37], [-5.54, 5.3, 31.75], [-2.82, 5.78, 31.42], [-3.79, 4.36, 31.36], [-4.32, 4.53, 29.45]], "largest_force_eV_per_A": 0.048}, "notes_on_the_results": {"warnings": ["In r²SCAN's narrower gaps the two crystals' bands overlap, so charge that passes between them may make the offsets too small."]}, "run_times": ["structure search with the learned potential PET-MAD and D3 (234 atoms): 778 s on 16 vCPUs (AMD EPYC).", "r²SCAN+rVV10 potentials and edges of a bulk crystal in our DFT code, 2 runs (3 to 16 atoms): 6 s each on 16 vCPUs (AMD EPYC).", "HSE06 band edges of a bulk crystal in our DFT code, 2 runs (3 to 16 atoms): 9 to 13 s each on 16 vCPUs (AMD EPYC, Intel Xeon).", "r²SCAN+rVV10 relaxation of a slab in our DFT code, 4 runs (90 to 234 atoms): 339 to 3,641 s each on 16 vCPUs (Intel Xeon).", "r²SCAN+rVV10 single point of a slab in our DFT code, 3 runs (90 to 234 atoms): 95 to 863 s each on 16 vCPUs (Intel Xeon)."]}